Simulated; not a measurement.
{"series": "On β-ZrF₄(100), one Zr atom takes one py after another", "what_changes": "their number", "about": "These values are gathered from the members' own records, and the series may have further members that aren't given here. A pair of members is compared in the methods that have both. The methods disagree on it if two put it in opposite orders, each by more than any stated margin, and it's otherwise too close to tell if one is within that margin. Signs are counted likewise. A percentage is null where the mean size is within the margin. Agreement between methods doesn't show that they're right.", "quantities": [{"quantity": "the energy to take up the last ligand, in eV", "methods_and_checks": ["A model of a step in thermal atomic layer etching. Materials and reagents are varied systematically, so this pair needn't be a known or workable etch. Each value is the energy of its equation's right side less the left, so a large positive one is a very unfavourable step. What isn't in square brackets is a gas. Each gas is the one written molecule, though some would condense or form dimers, as those of Al and Ga do strongly. Plane-wave PAW DFT, with no zero-point terms. Learned potentials proposed the structures, r²SCAN+rVV10 converged them, and any other method is a single point on those. RPBE has no dispersion term, so can put a state that dispersion binds, as it does a large adsorbed molecule, far too high. This sort of step hasn't been checked against measurements on surfaces. With two or more ligands on the atom, one search alone can miss a far lower form. "], "members": [{"member": "1", "note": "[surface] + pyridine → [Zr with 1 py]. py is pyridine.", "r²SCAN+rVV10": -1.79, "HSE06-D3(BJ)": -1.7, "rev-vdW-DF2": -1.54, "RPBE": -0.45, "ωB97M-V": -1.8}, {"member": "2", "note": "[Zr with 1 py] + pyridine → [Zr with 2 py]. py is pyridine.", "r²SCAN+rVV10": -1.16, "HSE06-D3(BJ)": -0.93, "rev-vdW-DF2": -0.87, "RPBE": 0.39, "ωB97M-V": -1.18}], "agreement": {"margin": 0.03, "all methods but RPBE": {"on_each_member's_sign": {"agree": 2, "disagree": 0}, "on_each_pair's_order": {"agree": 1, "disagree": 0}}, "all methods": {"on_each_member's_sign": {"agree": 1, "disagree": 1}, "on_each_pair's_order": {"agree": 1, "disagree": 0}}, "HSE06-D3(BJ) against r²SCAN+rVV10": {"on_each_member's_sign": {"agree": 2, "disagree": 0}, "on_each_pair's_order": {"agree": 1, "disagree": 0}, "mean_difference": 0.16, "mean_absolute_difference_as_percent_of_the_mean_size": 10.8, "mean_absolute_difference_in_changes_between_members_as_percent_of_their_mean_size": 22.2}, "rev-vdW-DF2 against r²SCAN+rVV10": {"on_each_member's_sign": {"agree": 2, "disagree": 0}, "on_each_pair's_order": {"agree": 1, "disagree": 0}, "mean_difference": 0.27, "mean_absolute_difference_as_percent_of_the_mean_size": 18.3, "mean_absolute_difference_in_changes_between_members_as_percent_of_their_mean_size": 6.3}, "ωB97M-V against r²SCAN+rVV10": {"on_each_member's_sign": {"agree": 2, "disagree": 0}, "on_each_pair's_order": {"agree": 1, "disagree": 0}, "mean_difference": -0.015, "mean_absolute_difference_as_percent_of_the_mean_size": 1.0, "mean_absolute_difference_in_changes_between_members_as_percent_of_their_mean_size": 1.6}, "RPBE against r²SCAN+rVV10": {"on_each_member's_sign": {"agree": 1, "disagree": 1}, "on_each_pair's_order": {"agree": 1, "disagree": 0}, "mean_difference": 1.44, "mean_absolute_difference_as_percent_of_the_mean_size": 98.0, "mean_absolute_difference_in_changes_between_members_as_percent_of_their_mean_size": 33.3}}}, {"quantity": "the energy for the atom to leave with its ligands, in eV", "methods_and_checks": ["A model of a step in thermal atomic layer etching. Materials and reagents are varied systematically, so this pair needn't be a known or workable etch. Each value is the energy of its equation's right side less the left, so a large positive one is a very unfavourable step. What isn't in square brackets is a gas. Each gas is the one written molecule, though some would condense or form dimers, as those of Al and Ga do strongly. Plane-wave PAW DFT, with no zero-point terms. Learned potentials proposed the structures, r²SCAN+rVV10 converged them, and any other method is a single point on those. RPBE has no dispersion term, so can put a state that dispersion binds, as it does a large adsorbed molecule, far too high. This sort of step hasn't been checked against measurements on surfaces. With two or more ligands on the atom, one search alone can miss a far lower form. "], "members": [{"member": "1", "note": "[Zr with 1 py] → [vacancy] + ZrF₄(py).", "r²SCAN+rVV10": 4.11, "HSE06-D3(BJ)": 3.74, "rev-vdW-DF2": 3.1, "RPBE": 0.45, "ωB97M-V": 4.16}, {"member": "2", "note": "[Zr with 2 py] → [vacancy] + ZrF₄(py)₂.", "r²SCAN+rVV10": 4.25, "HSE06-D3(BJ)": 3.72, "rev-vdW-DF2": 3.07, "RPBE": -0.37, "ωB97M-V": 4.3}], "agreement": {"margin": 0.03, "all methods but RPBE": {"on_each_member's_sign": {"agree": 2, "disagree": 0}, "on_each_pair's_order": {"agree": 0, "disagree": 0, "too_close_to_tell": 1}}, "all methods": {"on_each_member's_sign": {"agree": 1, "disagree": 1}, "on_each_pair's_order": {"agree": 0, "disagree": 1}}, "HSE06-D3(BJ) against r²SCAN+rVV10": {"on_each_member's_sign": {"agree": 2, "disagree": 0}, "on_each_pair's_order": {"agree": 0, "disagree": 0, "too_close_to_tell": 1}, "mean_difference": -0.45, "mean_absolute_difference_as_percent_of_the_mean_size": 10.8, "mean_absolute_difference_in_changes_between_members_as_percent_of_their_mean_size": 114.3}, "rev-vdW-DF2 against r²SCAN+rVV10": {"on_each_member's_sign": {"agree": 2, "disagree": 0}, "on_each_pair's_order": {"agree": 0, "disagree": 0, "too_close_to_tell": 1}, "mean_difference": -1.1, "mean_absolute_difference_as_percent_of_the_mean_size": 26.2, "mean_absolute_difference_in_changes_between_members_as_percent_of_their_mean_size": 121.4}, "ωB97M-V against r²SCAN+rVV10": {"on_each_member's_sign": {"agree": 2, "disagree": 0}, "on_each_pair's_order": {"agree": 1, "disagree": 0}, "mean_difference": 0.05, "mean_absolute_difference_as_percent_of_the_mean_size": 1.2, "mean_absolute_difference_in_changes_between_members_as_percent_of_their_mean_size": 0.0}, "RPBE against r²SCAN+rVV10": {"on_each_member's_sign": {"agree": 1, "disagree": 1}, "on_each_pair's_order": {"agree": 0, "disagree": 1}, "mean_difference": -4.14, "mean_absolute_difference_as_percent_of_the_mean_size": 99.0, "mean_absolute_difference_in_changes_between_members_as_percent_of_their_mean_size": 685.7}}}, {"quantity": "the energy of the whole removal from this site, in eV", "methods_and_checks": ["A model of a step in thermal atomic layer etching. Materials and reagents are varied systematically, so this pair needn't be a known or workable etch. Each value is the energy of its equation's right side less the left, so a large positive one is a very unfavourable step. What isn't in square brackets is a gas. Each gas is the one written molecule, though some would condense or form dimers, as those of Al and Ga do strongly. Plane-wave PAW DFT, with no zero-point terms. Learned potentials proposed the structures, r²SCAN+rVV10 converged them, and any other method is a single point on those. RPBE has no dispersion term, so can put a state that dispersion binds, as it does a large adsorbed molecule, far too high. This sort of step hasn't been checked against measurements on surfaces. With two or more ligands on the atom, one search alone can miss a far lower form. "], "members": [{"member": "1", "note": "[surface] + pyridine → [vacancy] + ZrF₄(py).", "r²SCAN+rVV10": 2.32, "HSE06-D3(BJ)": 2.03, "rev-vdW-DF2": 1.56, "RPBE": 0.01, "ωB97M-V": 2.37}, {"member": "2", "note": "[surface] + 2 pyridine → [vacancy] + ZrF₄(py)₂.", "r²SCAN+rVV10": 1.3, "HSE06-D3(BJ)": 1.08, "rev-vdW-DF2": 0.66, "RPBE": -0.43, "ωB97M-V": 1.33}], "agreement": {"margin": 0.03, "all methods but RPBE": {"on_each_member's_sign": {"agree": 2, "disagree": 0}, "on_each_pair's_order": {"agree": 1, "disagree": 0}}, "all methods": {"on_each_member's_sign": {"agree": 0, "disagree": 1, "too_close_to_tell": 1}, "on_each_pair's_order": {"agree": 1, "disagree": 0}}, "HSE06-D3(BJ) against r²SCAN+rVV10": {"on_each_member's_sign": {"agree": 2, "disagree": 0}, "on_each_pair's_order": {"agree": 1, "disagree": 0}, "mean_difference": -0.255, "mean_absolute_difference_as_percent_of_the_mean_size": 14.1, "mean_absolute_difference_in_changes_between_members_as_percent_of_their_mean_size": 6.9}, "rev-vdW-DF2 against r²SCAN+rVV10": {"on_each_member's_sign": {"agree": 2, "disagree": 0}, "on_each_pair's_order": {"agree": 1, "disagree": 0}, "mean_difference": -0.7, "mean_absolute_difference_as_percent_of_the_mean_size": 38.7, "mean_absolute_difference_in_changes_between_members_as_percent_of_their_mean_size": 11.8}, "ωB97M-V against r²SCAN+rVV10": {"on_each_member's_sign": {"agree": 2, "disagree": 0}, "on_each_pair's_order": {"agree": 1, "disagree": 0}, "mean_difference": 0.04, "mean_absolute_difference_as_percent_of_the_mean_size": 2.2, "mean_absolute_difference_in_changes_between_members_as_percent_of_their_mean_size": 2.0}, "RPBE against r²SCAN+rVV10": {"on_each_member's_sign": {"agree": 0, "disagree": 1, "too_close_to_tell": 1}, "on_each_pair's_order": {"agree": 1, "disagree": 0}, "mean_difference": -2.02, "mean_absolute_difference_as_percent_of_the_mean_size": 111.6, "mean_absolute_difference_in_changes_between_members_as_percent_of_their_mean_size": 56.9}}}, {"quantity": "the energy of the whole removal from the bulk crystal, in eV", "methods_and_checks": ["A model of a step in thermal atomic layer etching. Materials and reagents are varied systematically, so this pair needn't be a known or workable etch. Each value is the energy of its equation's right side less the left, so a large positive one is a very unfavourable step. What isn't in square brackets is a gas. Each gas is the one written molecule, though some would condense or form dimers, as those of Al and Ga do strongly. Plane-wave PAW DFT, with no zero-point terms. Learned potentials proposed the structures, r²SCAN+rVV10 converged them, and any other method is a single point on those. RPBE has no dispersion term, so can put a state that dispersion binds, as it does a large adsorbed molecule, far too high. This sort of step hasn't been checked against measurements on surfaces. With two or more ligands on the atom, one search alone can miss a far lower form. "], "members": [{"member": "1", "note": "[Zr's share of the crystal] + pyridine → ZrF₄(py).", "r²SCAN+rVV10": 1.46, "HSE06-D3(BJ)": 1.22, "rev-vdW-DF2": 0.89, "RPBE": -0.27, "ωB97M-V": 1.5}, {"member": "2", "note": "[Zr's share of the crystal] + 2 pyridine → ZrF₄(py)₂.", "r²SCAN+rVV10": 0.44, "HSE06-D3(BJ)": 0.27, "rev-vdW-DF2": -0.02, "RPBE": -0.7, "ωB97M-V": 0.46}], "agreement": {"margin": 0.03, "all methods but RPBE": {"on_each_member's_sign": {"agree": 1, "disagree": 0, "too_close_to_tell": 1}, "on_each_pair's_order": {"agree": 1, "disagree": 0}}, "all methods": {"on_each_member's_sign": {"agree": 0, "disagree": 2}, "on_each_pair's_order": {"agree": 1, "disagree": 0}}, "HSE06-D3(BJ) against r²SCAN+rVV10": {"on_each_member's_sign": {"agree": 2, "disagree": 0}, "on_each_pair's_order": {"agree": 1, "disagree": 0}, "mean_difference": -0.205, "mean_absolute_difference_as_percent_of_the_mean_size": 21.6, "mean_absolute_difference_in_changes_between_members_as_percent_of_their_mean_size": 6.9}, "rev-vdW-DF2 against r²SCAN+rVV10": {"on_each_member's_sign": {"agree": 1, "disagree": 0, "too_close_to_tell": 1}, "on_each_pair's_order": {"agree": 1, "disagree": 0}, "mean_difference": -0.515, "mean_absolute_difference_as_percent_of_the_mean_size": 54.2, "mean_absolute_difference_in_changes_between_members_as_percent_of_their_mean_size": 10.8}, "ωB97M-V against r²SCAN+rVV10": {"on_each_member's_sign": {"agree": 2, "disagree": 0}, "on_each_pair's_order": {"agree": 1, "disagree": 0}, "mean_difference": 0.03, "mean_absolute_difference_as_percent_of_the_mean_size": 3.2, "mean_absolute_difference_in_changes_between_members_as_percent_of_their_mean_size": 2.0}, "RPBE against r²SCAN+rVV10": {"on_each_member's_sign": {"agree": 0, "disagree": 2}, "on_each_pair's_order": {"agree": 1, "disagree": 0}, "mean_difference": -1.44, "mean_absolute_difference_as_percent_of_the_mean_size": 151.1, "mean_absolute_difference_in_changes_between_members_as_percent_of_their_mean_size": 57.8}}}]}